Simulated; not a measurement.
{"formula": "LaNiIrGe2", "space_group": "P4/nmm", "property": "Bader charges", "method": {"name": "r²SCAN, with Bader's analysis of the density", "program": "our DFT code", "known_error": "In our tests on over 100 crystals, our DFT code's and VASP's mean charges of an element differed by 0.01 e in the median, and by about 0.3 e at most, in perchlorates, where our DFT code's match a calculation with all the electrons."}, "notes": ["Sites are numbered by element in the order of the structure's list, and are given only where an element's atoms differ by 0.05 e or more.", "A Bader charge is not an oxidation state: in a salt it's usually smaller, and in an alloy it also counts how the atoms share the space.", "Our own script averages the atoms' charges, and gives any maximum of the density on a bond between two like atoms of a non-metal or metalloid to those atoms.", "Electrons between the atoms, as in an electride, count as an atom's unless the density has a maximum there.", "The values leave out spin–orbit coupling."], "values": {"mean_charges_e": {"La": 1.57, "Ni": -0.51, "Ir": -0.86, "Ge": -0.1}, "charges_of_unlike_sites_e": {"Ge1": -0.29, "Ge2": 0.08}, "mean_basin_volumes_Å3": {"La": 20.2, "Ni": 14.8, "Ir": 20.6, "Ge": 16.4}}, "structure": {"origin_choice": 2, "cell": {"a": 4.21, "c": 9.97}, "sites": [["La", "2c", 0.25, 0.25, 0.26], ["Ni", "2c", 0.25, 0.25, 0.6204], ["Ir", "2a", 0.75, 0.25, 0], ["Ge", "2b", 0.75, 0.25, 0.5], ["Ge", "2c", 0.25, 0.25, 0.8642]], "relaxed_in": "r²SCAN", "starting_structure": "a guess, made by putting other elements into another crystal's structure, and relaxing or resizing it with learned potentials"}, "ground_state": {"method": "r²SCAN", "program": "our DFT code", "energy_above_hull_meV_per_atom": 0, "magnetic_order": "none"}, "run_times": {"this_property": ["Our DFT code, r²SCAN single point with Bader charges (10 atoms, 486 k-points): 38 s on 4 vCPUs (AMD EPYC)."]}}